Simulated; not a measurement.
{"formula": "V12Sn3Bi", "space_group": "Pmmm", "property": "magnetic ground state among collinear orders", "method": {"name": "r²SCAN", "program": "dft", "known_error": "On metals of V to Ni other than oxides and halides in our tests, it told rightly whether a magnet has a net moment or is an antiferromagnet in 82 of 96, made strong magnets' net moments 14% too large on average, and gave moments to 13 of 22 that have no magnetic order. Its competing phases and elements may have used any of our builds. Put on one zero, their energies agreed within 0.13 meV per atom in nine of ten, but about one magnetic run in fifty ended in another state."}, "notes": ["The moments are spins alone, and a site's is that within a sphere whose radius is about 0.4 of its atom's shortest bond.", "A label such as V1 counts that element's sites, in the structure's order.", "The values with spin–orbit coupling rest on a further run, with no atom moved and the spins started along c. All the others leave it out.", "Plain r²SCAN's moments in the antiferromagnetic metals that we tested were about right where the measured ones are large, but 1 to 2 μB too high where those are about 2 μB or less. Plain r²SCAN also gives moments, small or large, to many metals that have no magnetic order."], "caution": "Some of these results are doubtful; see the notes after them.", "values": {"magnetic_order": "antiferromagnetic", "kind_of_order_is_decided_in_this_method": true, "net_moment_μB_per_formula_unit": 0.0, "site_moments_μB": {"V1": [0.93, -0.93], "V2": [0.9, -0.9], "V3": [0.87, -0.87], "V4": [0.98, -0.98], "V5": [0.29, -0.29]}, "with_spin_orbit": {"sizes_of_spin_moments_μB": {"V": {"from": 0.31, "to": 1.0}}}, "without_it_on_the_same_k_points": {"sizes_of_spin_moments_μB": {"V": {"from": 0.31, "to": 0.99}}}, "list_of_orders": [{"order": "the ground state's order (spins opposed in all of the V2–V2 pairs at 2.42 Å)", "energy_meV_per_magnetic_atom": -6.7}, {"order": "no moments", "energy_meV_per_magnetic_atom": 0}]}, "structure": {"cell": {"a": 4.988, "b": 4.991, "c": 9.896}, "sites": [["V", "2m", 0, 0.2561, 0], ["V", "2n", 0, 0.2438, 0.5], ["V", "2s", 0.5, 0, 0.1254], ["V", "2s", 0.5, 0, 0.3701], ["V", "4x", 0.2396, 0.5, 0.2465], ["Sn", "1f", 0.5, 0.5, 0], ["Sn", "2q", 0, 0, 0.2496], ["Bi", "1h", 0.5, 0.5, 0.5]], "relaxed_in": "r²SCAN", "starting_structure": "a guess, made by putting other elements into a structure that a learned potential had relaxed, and scaling its cell"}, "ground_state": {"method": "r²SCAN", "program": "dft", "energy_above_hull_meV_per_atom": 55}, "notes_on_the_results": {"notes": ["By their coarse meshes of k-points, the list's energies can be several meV off.", "Spins are opposed in all of the V3–V4 pairs at 2.42 Å and in all of the V2–V2 pairs at 2.43 Å. DFT often gives a metal weak moments that the real one lacks, so this one's may not be real.", "This is the lowest state found from 15 collinear starts. The list's distances and energies, per magnetic atom, are from rougher runs with fewer k-points, on the structure relaxed from parallel spins. With the two compared states relaxed and with the full k-points, this state lies 12.3 meV per magnetic atom below the state without moments. The atoms that count as magnetic here are 2/3 of the V.", "In its magnetic order, a distortion strains the crystal by up to 0.8% and shifts atoms by up to 0.09 Å, which is averaged out in the structure that is given."]}}